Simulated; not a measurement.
{"subject": "Segregation of C to the Σ5 (210)[001] symmetric tilt boundary of Au (fcc)", "series": ["Guests at the Σ5 (210)[001] symmetric tilt boundary of Au (fcc), in which the guest changes", "C at the grain boundaries of Au (fcc), in which the boundary changes", "C at the Σ5 (210)[001] symmetric tilt boundary of fcc metals, in which the host changes"], "method": "Plane-wave PAW r²SCAN, at a cutoff of 420 eV, with no spin–orbit coupling, zero-point energy or entropy. The periodic cell has 116 sites and one guest for every 0.76 nm² of the boundary, 8.2 Å from its images. Its size is fixed, and its second boundary, whose atoms are held, is 13.7 Å away. The learned potential PET-MAD proposed forms at the boundary from 82 starts. r²SCAN relaxed 7 of those forms, mostly the likeliest to be lowest. The perfect crystal, in a cell of 108 sites, was searched likewise. The starts had the guest both on sites and in holes, and an atom that it replaces goes to the perfect crystal. The boundary has more symmetry than the whole cell, so some of the forms that were relaxed may be near copies. Only the lowest of any that match is listed. A guest beside a vacancy wasn't tried, and a large one may lie lower there. Relaxations ran to 0.015 eV/Å, looser than the program's default, on 5 k-points with a Gaussian smearing of 0.25 eV. Each energy is a single point on 26 k-points, at a smearing of 0.15 eV, with a search for lower electronic states, extrapolated to no smearing. In those the program solves a few k-points and interpolates to the rest, which isn't its default, and the search's trials take a coarser mesh. The other cells' meshes are about as dense. The other methods are such single points on r²SCAN's lowest structures, scaled to their own volume of Au: PBEsol (390 eV, lengths × 0.9893) and RPBE (390 eV, lengths × 1.0183). Neighbours are an element's atoms up to 1.25 times as far as its nearest. A segregation energy is a form's energy less that of the guest's lowest form in the perfect crystal, so a negative one means that the boundary binds it. Whether the guest would dissolve or precipitate isn't tested.", "known_errors": "In our tests on 14 cases in metals, twice the area moved the lowest segregation energy by 0.04 eV on average (6% of the mean size, and at most 0.20 eV), and the change in the work of separation by 0.05 eV on average (5% of the mean size, and at most 0.39 eV). Harder searches on other potentials found a form over 0.05 eV lower, in the bulk or at the boundary, in none of 40 random cases, and on the faces in 1 of 40.", "lab_check": "This sort missed its lab check, of segregation energies in metals. Differences between guests' enthalpies in one metal were off by 0.43 eV, or 139% of their measured size. The median of three of our higher-energy boundaries stood for a polycrystal. Ours is the lowest site's energy at 0 K, while a measurement is made hot, and averages over many sites.", "clean_boundary": {"method": "r²SCAN", "crystal": "fcc", "sigma": 5, "disorientation_deg": 36.87, "energy_J_m2": 0.393, "excess_volume_A": 0.35, "work_of_separation_J_m2": 1.65, "roomiest_hole_radius_A": 2.23, "roomiest_hole_radius_in_the_bulk_A": 2.06, "repeat_in_coincidence_cells": 4, "found_by": "A search of 22,169 trials on interatomic potentials, ranked by the learned PET-MAD, varied the grains' slide, the boundary's number of atoms and its repeat, at the crystal's composition. r²SCAN relaxed the lowest candidates, and this is the lowest of those that ended soundly, or the simplest that ties with it. Another form lies within 3% of its energy."}, "in_the_perfect_crystal": [{"form": "interstitial", "r²SCAN": {"nearest_site_of_the_clean_cell_A": 1.78, "guest_to_neighbours_A": {"Au": [2.03, 2.03, 2.03, 2.03]}, "guest_Voronoi_volume_A3": 12.5, "largest_move_of_the_host_A": 0.25, "guest_Bader_charge_e": -0.35}}, {"form": "interstitial", "r²SCAN": {"nearest_site_of_the_clean_cell_A": 2.06, "guest_to_neighbours_A": {"Au": [2.18, 2.18, 2.18, 2.18, 2.18, 2.18]}, "guest_Voronoi_volume_A3": 10.3, "largest_move_of_the_host_A": 0.12, "guest_Bader_charge_e": -0.49, "above_the_lowest_eV": 0.18}}], "at_the_boundary": [{"form": "interstitial, 2.3 Å from the plane", "r²SCAN": {"nearest_site_of_the_clean_cell_A": 1.7, "guest_to_neighbours_A": {"Au": [2.04, 2.04, 2.05, 2.08]}, "guest_Voronoi_volume_A3": 13.1, "largest_move_of_the_host_A": 0.34, "guest_Bader_charge_e": -0.35, "segregation_energy_eV": -0.7}}, {"form": "interstitial, 1.3 Å from the plane", "r²SCAN": {"nearest_site_of_the_clean_cell_A": 1.79, "guest_to_neighbours_A": {"Au": [2.08, 2.08, 2.1, 2.17, 2.17]}, "guest_Voronoi_volume_A3": 11.8, "largest_move_of_the_host_A": 0.32, "guest_Bader_charge_e": -0.42, "segregation_energy_eV": -0.68}}, {"form": "off its site, 2.2 Å from the plane, with one Au site left empty 2.8 Å away", "r²SCAN": {"site_without_the_guest": {"neighbours": "10 Au at a mean 2.84 Å", "Voronoi_volume_A3": 17.5}, "guest_off_that_site_A": 2.83, "guest_to_neighbours_A": {"Au": [2.03, 2.04, 2.06, 2.08]}, "guest_Voronoi_volume_A3": 13.4, "largest_move_of_the_host_A": 1.18, "guest_Bader_charge_e": -0.34, "segregation_energy_eV": -0.66}}, {"form": "interstitial, 0.4 Å from the plane", "r²SCAN": {"nearest_site_of_the_clean_cell_A": 1.89, "guest_to_neighbours_A": {"Au": [2.13, 2.13, 2.14, 2.17, 2.17]}, "guest_Voronoi_volume_A3": 12.1, "largest_move_of_the_host_A": 0.31, "guest_Bader_charge_e": -0.42, "segregation_energy_eV": -0.65}}], "lowest_form": {"segregation_energy_eV": {"r²SCAN": -0.7, "PBEsol": -0.82, "RPBE": -0.6}, "agreement": "The methods agree on the sign. In r²SCAN, PBEsol and RPBE the boundary binds the guest. They span 0.22 eV, or 27% of the largest."}, "cohesion": {"method": "The cell is parted at the weakest cut that was found for the clean boundary (others may be as weak) by 13 Å of vacuum, with a dipole correction, and relaxed. The change in the work of separation is the guest's energy on the faces less that in its lowest form at the boundary (Rice and Wang's measure), so a positive one strengthens it and a negative one embrittles it. This is ideal brittle parting, with no plasticity, and it matters only as far as the guest gathers there. r²SCAN relaxed 8 of the potential's forms on the faces.", "lab_check": "This sort passed its lab check, of the sign of a guest's effect on cohesion in metals. Most of those measurements are loose, and the size of the change is unchecked.", "with_the_guest_in_its_lowest_form_on_or_just_under_either_face": {"form": "added, 0.2 Å beyond the outermost plane of a face", "r²SCAN": {"guest_to_neighbours_A": {"Au": [1.96, 1.98, 2.0]}, "largest_move_of_the_host_A": 1.15, "guest_Bader_charge_e": -0.27, "change_in_work_function_eV": 0.15, "segregation_energy_eV": -1.1}, "change_in_work_of_separation_eV_per_guest": {"r²SCAN": -0.4, "PBEsol": -0.39, "RPBE": -0.37}, "at_this_coverage": {"r²SCAN": {"J_m2": -0.08, "percent_of_the_clean_work": -5.1}}, "agreement": "The methods agree on the sign. In r²SCAN, PBEsol and RPBE it lowers the work of separation of the boundary. They span 0.03 eV, or 8% of the largest."}, "with_the_guest_left_where_that_cut_finds_it": {"form": "added, 0.9 Å beyond the outermost plane of a face", "r²SCAN": {"guest_to_neighbours_A": {"Au": [1.97, 1.97, 1.97]}, "largest_move_of_the_host_A": 0.42, "guest_Bader_charge_e": -0.29, "change_in_work_function_eV": 0.16, "segregation_energy_eV": -0.99}, "change_in_work_of_separation_eV_per_guest": {"r²SCAN": -0.29, "PBEsol": -0.4, "RPBE": -0.3}, "at_this_coverage": {"r²SCAN": {"J_m2": -0.06, "percent_of_the_clean_work": -3.7}}, "agreement": "The methods agree on the sign. In r²SCAN, PBEsol and RPBE it lowers the work of this parting, which isn't the easiest. They span 0.11 eV, or 28% of the largest."}}, "structure": {"about": "The lowest form at the boundary, relaxed in r²SCAN, in Å, from the guest outwards. The boundary is normal to z.", "cell": [[8.249, 0.0, 0.0], [0.0, 9.223, 0.0], [0.0, 0.0, 27.448]], "atoms": "C 0.00 0.00 0.00; Au -1.19 1.65 0.11; Au 1.06 0.03 1.74; Au -1.24 -1.50 -0.65; Au 0.99 0.41 -1.78; Au -0.36 -2.40 1.99; Au 2.92 1.44 0.02; Au 2.96 -1.40 -0.88; Au 0.91 3.19 -1.01; Au 0.91 -3.36 -0.22; Au -3.43 -0.37 1.04; Au -3.18 0.45 -1.74; Au -0.62 2.29 2.83; Au -1.15 2.30 -2.76; Au 0.92 -2.31 -2.84; Au -1.12 -0.49 -3.59; Au -1.13 -0.37 3.69; Au 2.58 -2.43 1.80; Au 2.47 2.26 2.82; Au -3.27 2.32 1.77; Au -3.33 -3.18 0.09; Au -1.28 4.36 1.09; Au -1.21 -4.15 -1.84; Au 3.03 2.29 -2.77; Au -3.24 3.31 -0.92; Au 3.03 -0.48 -3.66; Au -3.02 -2.40 2.82; Au -3.17 -2.29 -2.74; Au 3.14 -0.39 3.62; Au 0.95 1.35 -4.53; Au 0.97 1.23 4.81; Au 2.89 4.17 0.89; Au 3.00 -4.15 -1.93; Au 1.01 4.61 3.10; Au 0.92 4.15 -3.73; Au -3.11 1.46 4.53; Au -0.97 -3.21 4.62; Au -3.16 1.35 -4.55; Au 1.06 -1.46 5.46; Au -1.12 -3.23 -4.63; Au 0.95 -1.38 -5.56; Au 3.06 -3.25 4.49; Au -3.01 4.21 3.71; Au -3.17 4.15 -3.72; Au 3.02 -3.22 -4.65; Au -0.99 3.24 5.48; Au -1.10 0.43 -6.35; Au -3.13 -1.36 5.49; Au -1.11 3.22 -5.54; Au -3.16 -1.39 -5.54; Au -1.12 0.47 6.49; Au 3.06 3.25 5.40; Au 3.01 3.23 -5.50; Au 3.02 0.43 -6.42; Au 3.12 0.47 6.44; Au 1.05 -4.19 6.33; Au 1.01 2.30 -7.29; Au 0.94 -4.13 -6.48; Au -1.04 -2.29 7.34; Au 1.02 2.33 7.40; Au -1.10 -2.24 -7.45; Au -3.11 -4.13 6.41; Au 3.08 -2.31 7.31; Au -3.22 2.30 -7.30; Au -3.15 -4.14 -6.48; Au 1.00 -0.45 8.25; Au -3.13 2.34 7.34; Au 3.02 -2.32 -7.40; Au 0.94 -0.46 -8.33; Au -3.13 -0.46 8.28; Au -3.13 -0.47 -8.33; Au -1.10 1.53 -8.93; Au -1.05 4.15 8.22; Au -1.07 1.40 9.22; Au -1.10 4.24 -8.33; Au 3.07 4.15 8.22; Au 3.02 4.14 -8.26; Au 1.01 -3.23 9.13; Au 3.06 1.40 9.20; Au 3.02 1.32 -9.23; Au 0.88 -3.18 -9.26; Au -3.13 -3.23 9.14; Au -1.06 -1.38 10.10; Au -3.08 -3.19 -9.26; Au 3.04 -1.37 10.06; Au 1.02 3.16 -10.09; Au 3.03 -1.41 -10.10; Au 1.00 3.24 10.13; Au 0.43 0.50 -10.94; Au -3.21 3.16 -10.08; Au -1.10 -1.89 -10.83; Au -3.14 3.23 10.12; Au 0.98 0.48 11.03; Au -2.63 0.50 -10.94; Au -3.14 0.48 11.04; Au -1.07 -4.17 10.93; Au 3.02 -4.06 -10.88; Au 1.04 -2.30 11.87; Au 3.05 -4.17 11.00; Au -1.09 2.37 12.02; Au 3.02 0.56 -11.99; Au -1.10 2.72 -12.05; Au -3.20 -2.30 11.87; Au 3.04 2.30 11.97; Au 0.43 -4.11 -11.93; Au -2.63 -4.11 -11.93; Au 1.02 -1.46 -12.78; Au -1.09 -0.36 12.88; Au 3.03 -0.47 12.83; Au -3.21 -1.45 -12.79; Au 3.03 3.21 -12.78; Au 0.94 4.15 12.91; Au 0.88 1.43 -13.62; Au -1.09 -3.08 13.51; Au -3.12 4.15 12.91; Au -3.07 1.42 -13.62; Au 3.03 -3.29 -13.64"}, "run_times": ["relaxations with the learned potential PET-MAD, which propose the guest's sites, 4 runs (108 to 116 atoms): 91 to 432 s each on 16 vCPUs (AMD EPYC, Intel Xeon).", "r²SCAN relaxation, 13 runs (108 to 117 atoms): 86 to 809 s each on 8 vCPUs (AMD EPYC, AMD EPYC 9755, Intel Xeon).", "r²SCAN single point, with a search for lower electronic states, in the DFT code (108 atoms): 35 s on one H200.", "r²SCAN single point, with a search for lower electronic states, in the DFT code, 10 runs (109 to 117 atoms): 422 to 1,155 s each on 16 vCPUs (AMD EPYC, Intel Xeon, Intel Xeon 6975P-C).", "PBEsol stresses of the perfect crystal, for its lattice, in the DFT code (1 atoms): 5 s on 16 vCPUs (AMD EPYC).", "PBEsol single point, with a search for lower electronic states, in the DFT code, 4 runs (108 to 117 atoms): 143 to 631 s each on 16 vCPUs (AMD EPYC, Intel Xeon).", "RPBE stresses of the perfect crystal, for its lattice, in the DFT code (1 atoms): 8 s on 16 vCPUs (AMD EPYC).", "RPBE single point, with a search for lower electronic states, in the DFT code, 4 runs (108 to 117 atoms): 96 to 382 s each on 16 vCPUs (AMD EPYC).", "r²SCAN relaxation, 14 runs (115 to 117 atoms): 128 to 1,072 s each on 16 vCPUs (AMD EPYC, AMD EPYC 9755, Intel Xeon).", "r²SCAN relaxation, 2 runs (116 to 117 atoms): 13 to 17 s each on one H100.", "r²SCAN single point, with a search for lower electronic states, in the DFT code, 3 runs (117 atoms): 46 to 50 s each on one H100.", "PBEsol single point, with a search for lower electronic states, in the DFT code, 3 runs (116 to 117 atoms): 26 to 28 s each on one H100.", "RPBE single point, with a search for lower electronic states, in the DFT code, 3 runs (116 to 117 atoms): 25 to 26 s each on one H100."]}